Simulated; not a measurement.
{"material": "Aea2 Si₂CN₄(100) on R3m GeTe(11-20)", "family": "junctions of semiconductors and insulators", "design": {"substrate": "GeTe", "film": "Si2CN4", "fit": 1}, "method": "One abrupt interface between two stoichiometric slabs in vacuum, at 0 K, with the film strained to the substrate. Indices are on the axes of each space group's standard setting. Each crystal was relaxed beforehand in r²SCAN+rVV10 in VASP. The learned potential PET-MAD ranked its faces and endings, and with D3 chose the arrangement, and but for magnetic metals and some other magnets set the film's thinning and inner displacements and each slab's far face, which DFT holds as they are. r²SCAN+rVV10 in our DFT code (PAW, 480 eV, dipole correction) relaxed up to 6 Å on each side of the interface, and the same atoms of each slab alone, for up to three pairs of endings. The values are those of the pair with the highest work of separation less the cost of its two cuts, which is the potential's less what the bare slabs gain in DFT. Band edges are those of the unstrained bulk crystals in HSE06, plus any spin–orbit shift, lined up by the atoms' potentials in each slab's middle, and followed to the interface along any field there. The spin–orbit shifts of GeTe are HSE06's own, on that build. They're how far the whole zone's edges move, against the mean potential, when the coupling is turned on.", "check_against_measurements": {"summary": "The valence offsets were compared with published measurements on 103 pairs, whatever face was measured, and the conduction offsets on 40, many of them derived from measured gaps. They were 0.91 and 0.93 eV off (root mean square). Half of the valence offsets were within 0.38 eV, but 19 missed by over 1 eV, and the worst by 3.9 eV. Sorted afterwards, those with a face that is said to be made neutral by a partly filled plane, or with a warning of a field, did no better than predicting no change, and those with a gap of over 6 eV were about 1.2 eV off. The work and the dipole are unchecked. About a fifth of the library was added after this comparison: most of its magnets, ordered alloys and semimetals, every crystal of over 24 atoms, and those with Pr, Nd or a noble gas.", "properties": {"valence offset": {"bar": "missed, with a mean error in a change of 0.92 eV, against a bar of 0.35 and 1.76 for predicting no change", "least_change_taken_as_resolved": "0.95 eV"}, "conduction offset": {"bar": "missed, with a mean error in a change of 0.70 eV, against a bar of 0.35 and 1.42 for predicting no change", "least_change_taken_as_resolved": "0.95 eV"}}}, "known_limit": "Our DFT code often warns that a k-mesh, which is shifted off Γ, lacks the crystal's symmetry. For 107 bulk crystals with that warning, the HSE06 gaps were within 0.1 eV of VASP's. Its effect on the slabs is untested.", "warnings": ["Nothing tests how far the two crystals would react in time, or whether this interface could be grown. Other faces, endings or oxygen contents can give very different values."], "caution": "Some of these results are doubtful; see the notes after them.", "substrate": {"formula": "GeTe", "space_group": "R3m", "lattice_lengths_A": [4.177, 4.177, 10.751], "face": "(11-20)", "cells_in_the_ending": 1, "outer_planes_before_relaxing": "GeTe, GeTe at 2.1 Å", "on_the_relaxed_bare_face": "each element's outermost atom lies at a depth of 0.0 Å for Te and 0.2 Å for Ge", "hse06_gap_eV": 0.6, "r2scan_rvv10_gap_without_spin_orbit_coupling_eV": 0.55, "spin_orbit_coupling_included": true, "bare_ionisation_energy_eV": 4.66, "bare_electron_affinity_eV": 4.06}, "film": {"formula": "Si2CN4", "space_group": "Aea2", "lattice_lengths_A": [5.447, 13.937, 4.835], "face": "(100)", "cells_in_the_ending": 1, "outer_planes_before_relaxing": "SiN, CN₂ at 0.7 Å, SiN at 1.3 Å, SiN at 2.8 Å", "on_the_relaxed_bare_face": "each element's outermost atom lies at a depth of 0.0 Å for N, 0.6 Å for Si and 0.6 Å for C", "note": "The lattice lengths are the unstrained crystal's, and the bare levels the strained film's.", "hse06_gap_eV": 5.76, "r2scan_rvv10_gap_without_spin_orbit_coupling_eV": 4.9, "spin_orbit_coupling_included": false, "bare_ionisation_energy_eV": 7.81, "bare_electron_affinity_eV": 2.05}, "fit": "3 cells of Si₂CN₄(100) on 4 of GeTe(11-20), with [01-1] along [1-102], in 103.7 Å² and 235 atoms; the film is strained by +2.9% and −0.3% in the plane and −1.6% along its normal", "values": {"valence_offset_eV": -2.2, "conduction_offset_eV": 2.97, "work_of_separation_J_per_m2": 0.63, "shortest_distance_across_A": 1.91, "interface_dipole_eV": 0.96, "alignment": "straddling (type I), with the lower conduction edge in GeTe and the higher valence edge in GeTe"}, "standard_errors": {}, "definitions": {"valence_offset_eV": "The film's valence edge less the substrate's.", "conduction_offset_eV": "The film's conduction edge less the substrate's.", "work_of_separation_J_per_m2": "The energy to part the interface into two relaxed slabs, with the film still strained.", "shortest_distance_across_A": "The shortest distance between an atom of the substrate and one of the film.", "interface_dipole_eV": "How far joining raises the film's levels against the substrate's, from where a common vacuum level puts them."}, "search": ["the learned potential PET-MAD, with D3's dispersion, relaxed 32 placings, and has a work of separation of 0.76 J/m² for this one", "GeTe ends, before relaxing and in one cell of its face, in GeTe, GeTe at 2.1 Å", "Si₂CN₄ ends, before relaxing and in one cell of its face, in SiN, CN₂ at 0.7 Å, SiN at 1.3 Å, SiN at 2.8 Å"], "other_endings": [], "bonding": "shortest distance across 1.91 Å (N–Ge, the film's atom first); contacts within 1.17 times their covalent radii and 0.7 Å of both atoms' shortest: N–Ge 1.9 per nm² at 1.91–1.94 Å, Si–Ge 1.0 per nm² at 2.40 Å, Si–Te 1.9 per nm² at 2.54–2.63 Å", "structure": {"cell_A": [[4.6, 6.002, 0.0], [-12.678, 6.002, 0.0], [0.0, 0.0, 53.76]], "symbols": "Ge Te Ge Te Ge Te Ge Te Ge Te Ge Te Ge Te Ge Te Ge Te Ge Te Ge Te Ge Te Ge Te Ge Te Ge Te Ge Te Ge Te Ge Te Ge Te Ge Te Ge Te Ge Te Ge Te Ge Te Ge Te Ge Te Ge Te Ge Te Ge Te Ge Te Ge Te Ge Te Ge Te Ge Te Ge Te Ge Te Ge Te Ge Te Ge Te Ge Te Ge Te Ge Te Ge Te Ge Te N Si N C N Si N N Si N C N Si N N Si N C N Si N N Si N C N Si N N Si N C N Si N N Si N C N Si N N Si N C N Si N N Si N C N Si N N Si N C N Si N N Si N C N Si N N Si N C N Si N N Si N C N Si N N Si N C N Si N N Si N C N Si N N Si N C N Si N N Si N C N Si N N Si N C N Si N N Si N C N Si N N Si N C N Si N N Si N C N Si N N Si N C N Si N", "substrate_atoms": 88, "positions_from_the_learned_potential_A": [[-8.66, 6.07, 6.84], [-4.25, 8.76, 6.57], [-6.28, 8.94, 8.45], [-10.87, 5.78, 8.65], [-8.44, 6.08, 10.92], [-4.22, 8.8, 10.84], [-6.08, 8.99, 12.9], [-10.83, 5.79, 12.9], [-8.38, 5.99, 14.99], [-4.21, 8.8, 14.99], [-6.08, 8.99, 17.08], [-10.83, 5.79, 17.08], [-8.38, 5.99, 19.17], [-4.21, 8.8, 19.17], [-6.08, 8.99, 21.26], [-10.83, 5.79, 21.26], [-8.4, 5.95, 23.33], [-4.26, 8.78, 23.32], [-6.19, 8.86, 26.06], [-10.91, 5.62, 25.69], [-8.58, 5.93, 27.18], [-4.59, 9.35, 28.49], [-4.34, 6.07, 6.84], [-4.53, 2.76, 6.57], [-1.96, 8.94, 8.45], [-6.56, 5.78, 8.65], [-4.13, 6.08, 10.92], [-4.5, 2.79, 10.84], [-1.76, 8.99, 12.9], [-6.51, 5.79, 12.9], [-4.06, 5.99, 14.99], [-4.49, 2.79, 14.99], [-1.76, 8.99, 17.08], [-6.51, 5.79, 17.08], [-4.06, 5.99, 19.17], [-4.49, 2.79, 19.17], [-1.76, 8.99, 21.26], [-6.51, 5.79, 21.26], [-4.23, 6.07, 23.13], [-4.48, 2.79, 23.37], [-1.84, 8.97, 25.3], [-6.51, 5.71, 25.43], [-3.11, 4.81, 28.36], [-4.72, 2.85, 27.47], [4.3, 6.07, 6.84], [-8.57, 8.76, 6.57], [2.08, 2.94, 8.45], [2.08, 5.78, 8.65], [-0.09, 0.08, 10.92], [-8.54, 8.8, 10.84], [2.28, 2.99, 12.9], [2.13, 5.79, 12.9], [4.58, 5.99, 14.99], [-8.53, 8.8, 14.99], [2.28, 2.99, 17.08], [2.13, 5.79, 17.08], [4.58, 5.99, 19.17], [-8.53, 8.8, 19.17], [2.28, 2.99, 21.26], [2.13, 5.79, 21.26], [4.54, 5.99, 23.27], [-8.47, 8.76, 23.39], [-10.35, 8.89, 25.44], [2.09, 5.74, 25.42], [-8.27, 11.69, 27.82], [-8.58, 8.57, 27.59], [-0.02, 6.07, 6.84], [-0.21, 2.76, 6.57], [-2.24, 2.94, 8.45], [-2.24, 5.78, 8.65], [0.19, 6.08, 10.92], [-0.18, 2.79, 10.84], [-2.04, 2.99, 12.9], [-2.19, 5.79, 12.9], [0.26, 5.99, 14.99], [-0.17, 2.79, 14.99], [-2.04, 2.99, 17.08], [-2.19, 5.79, 17.08], [0.26, 5.99, 19.17], [-0.17, 2.79, 19.17], [-2.04, 2.99, 21.26], [-2.19, 5.79, 21.26], [0.24, 5.97, 23.32], [-0.2, 2.77, 23.4], [-2.06, 2.76, 25.62], [-1.89, 5.62, 26.18], [0.44, 6.04, 27.59], [-0.06, 2.46, 27.63], [-4.12, 5.37, 47.19], [-3.69, 3.92, 46.61], [-4.66, 2.57, 46.56], [-1.15, 8.01, 46.52], [-2.17, 7.39, 46.45], [-3.65, 6.54, 46.1], [-2.17, 3.75, 45.83], [-3.43, 5.82, 44.5], [-2.16, 4.66, 44.32], [-0.65, 5.39, 44.01], [-6.97, 4.09, 43.85], [-5.96, 4.75, 43.69], [-4.7, 5.86, 43.32], [-2.61, 3.46, 43.14], [-3.95, 5.46, 41.81], [-3.34, 3.87, 41.63], [-4.67, 2.84, 41.27], [-1.02, 8.1, 41.13], [-1.92, 7.3, 41.0], [-3.48, 6.65, 40.65], [-2.05, 3.82, 40.47], [-3.4, 5.82, 39.13], [-2.13, 4.65, 38.95], [-0.57, 5.28, 38.59], [-6.95, 4.08, 38.46], [-6.01, 4.83, 38.32], [-4.69, 5.87, 37.97], [-2.6, 3.46, 37.78], [-3.95, 5.46, 36.45], [-3.34, 3.87, 36.27], [-4.67, 2.84, 35.91], [-1.02, 8.1, 35.77], [-1.92, 7.3, 35.64], [-3.48, 6.65, 35.29], [-2.05, 3.82, 35.11], [-3.4, 5.81, 33.77], [-2.14, 4.65, 33.6], [-0.64, 5.39, 33.21], [-6.99, 4.07, 33.18], [-5.99, 4.75, 33.17], [-4.76, 5.82, 32.7], [-2.62, 3.41, 32.46], [-4.15, 5.34, 31.15], [-3.52, 3.75, 31.05], [-4.8, 2.6, 30.86], [-1.2, 7.99, 30.6], [-2.19, 7.33, 30.34], [-3.66, 6.54, 29.99], [-2.36, 3.75, 29.75], [-6.82, 9.37, 47.19], [-6.38, 7.93, 46.61], [-7.36, 6.57, 46.56], [-8.45, 6.01, 46.52], [-9.46, 5.39, 46.45], [-6.34, 10.55, 46.1], [-4.86, 7.75, 45.83], [-6.12, 9.82, 44.5], [-4.85, 8.66, 44.32], [-3.34, 9.39, 44.01], [-9.66, 8.09, 43.85], [-8.66, 8.75, 43.69], [-7.39, 9.86, 43.32], [-5.3, 7.46, 43.14], [-6.65, 9.47, 41.81], [-6.04, 7.87, 41.63], [-7.36, 6.84, 41.27], [-8.31, 6.1, 41.13], [-9.21, 5.29, 41.0], [-6.17, 10.65, 40.65], [-4.74, 7.82, 40.47], [-6.09, 9.82, 39.13], [-4.83, 8.65, 38.95], [-3.26, 9.29, 38.59], [-9.65, 8.08, 38.46], [-8.7, 8.83, 38.32], [-7.38, 9.87, 37.97], [-5.3, 7.47, 37.78], [-6.65, 9.47, 36.45], [-6.04, 7.87, 36.27], [-7.36, 6.84, 35.91], [-8.31, 6.1, 35.77], [-9.21, 5.29, 35.64], [-6.17, 10.65, 35.29], [-4.74, 7.82, 35.11], [-6.1, 9.83, 33.76], [-4.86, 8.64, 33.6], [-3.36, 9.34, 33.17], [-9.67, 8.13, 33.13], [-8.67, 8.8, 33.0], [-7.4, 9.86, 32.62], [-5.33, 7.43, 32.47], [-6.67, 9.39, 31.1], [-6.1, 7.78, 30.97], [-7.4, 6.69, 30.74], [-8.49, 6.2, 30.75], [-9.59, 5.7, 30.78], [-6.16, 10.69, 30.09], [-4.97, 7.59, 29.68], [-1.43, 1.37, 47.19], [3.61, 5.92, 46.61], [2.63, 4.57, 46.56], [1.54, 4.01, 46.52], [0.52, 3.39, 46.45], [-0.96, 2.54, 46.1], [-7.56, 11.75, 45.83], [-0.74, 1.82, 44.5], [-12.15, 6.66, 44.32], [-10.63, 7.39, 44.01], [0.32, 6.09, 43.85], [1.33, 6.75, 43.69], [-2.0, 1.86, 43.32], [-7.99, 11.46, 43.14], [-1.26, 1.46, 41.81], [3.95, 5.87, 41.63], [2.62, 4.84, 41.27], [1.67, 4.1, 41.13], [0.77, 3.29, 41.0], [-0.79, 2.65, 40.65], [-12.03, 5.82, 40.47], [-0.71, 1.81, 39.13], [-12.12, 6.65, 38.95], [-10.55, 7.29, 38.59], [0.34, 6.08, 38.46], [1.28, 6.83, 38.32], [-2.0, 1.86, 37.97], [-7.99, 11.47, 37.78], [-1.26, 1.46, 36.45], [3.95, 5.87, 36.27], [2.62, 4.84, 35.91], [1.67, 4.1, 35.77], [0.77, 3.29, 35.64], [-0.79, 2.65, 35.29], [-12.03, 5.82, 35.11], [-0.71, 1.81, 33.76], [-12.12, 6.66, 33.59], [-10.63, 7.41, 33.25], [0.36, 6.06, 33.06], [1.39, 6.67, 32.89], [-1.97, 1.82, 32.59], [-7.94, 11.48, 32.37], [-1.21, 1.5, 31.01], [3.98, 5.87, 30.85], [2.63, 4.83, 30.55], [1.54, 4.32, 30.56], [0.43, 3.8, 30.59], [-0.89, 2.89, 30.0], [-7.52, 11.62, 29.6]], "relaxed_positions_A": [[-8.66, 6.07, 6.84], [-4.25, 8.76, 6.57], [-6.28, 8.94, 8.45], [-10.87, 5.78, 8.65], [-8.44, 6.08, 10.92], [-4.22, 8.8, 10.84], [-6.08, 8.99, 12.9], [-10.83, 5.79, 12.9], [-8.38, 5.99, 14.99], [-4.21, 8.8, 14.99], [-6.08, 8.99, 17.08], [-10.83, 5.79, 17.08], [-8.38, 5.99, 19.17], [-4.21, 8.8, 19.17], [-6.08, 8.99, 21.26], [-10.83, 5.79, 21.26], [-8.42, 5.96, 23.34], [-4.26, 8.77, 23.32], [-6.35, 8.88, 25.87], [-10.9, 5.8, 25.43], [-8.72, 5.71, 27.09], [-4.64, 9.16, 27.98], [-4.34, 6.07, 6.84], [-4.53, 2.76, 6.57], [-1.96, 8.94, 8.45], [-6.56, 5.78, 8.65], [-4.13, 6.08, 10.92], [-4.5, 2.79, 10.84], [-1.76, 8.99, 12.9], [-6.51, 5.79, 12.9], [-4.06, 5.99, 14.99], [-4.49, 2.79, 14.99], [-1.76, 8.99, 17.08], [-6.51, 5.79, 17.08], [-4.06, 5.99, 19.17], [-4.49, 2.79, 19.17], [-1.76, 8.99, 21.26], [-6.51, 5.79, 21.26], [-4.27, 6.05, 23.09], [-4.45, 2.81, 23.29], [-1.82, 8.95, 25.24], [-6.55, 5.68, 25.42], [-2.93, 4.6, 28.33], [-4.67, 2.8, 27.37], [4.3, 6.07, 6.84], [-8.57, 8.76, 6.57], [2.08, 2.94, 8.45], [2.08, 5.78, 8.65], [-0.09, 0.08, 10.92], [-8.54, 8.8, 10.84], [2.28, 2.99, 12.9], [2.13, 5.79, 12.9], [4.58, 5.99, 14.99], [-8.53, 8.8, 14.99], [2.28, 2.99, 17.08], [2.13, 5.79, 17.08], [4.58, 5.99, 19.17], [-8.53, 8.8, 19.17], [2.28, 2.99, 21.26], [2.13, 5.79, 21.26], [4.53, 5.99, 23.24], [-8.5, 8.76, 23.32], [-10.35, 8.77, 25.46], [2.17, 5.82, 25.35], [-8.18, 11.45, 27.68], [-8.57, 8.59, 27.49], [-0.02, 6.07, 6.84], [-0.21, 2.76, 6.57], [-2.24, 2.94, 8.45], [-2.24, 5.78, 8.65], [0.19, 6.08, 10.92], [-0.18, 2.79, 10.84], [-2.04, 2.99, 12.9], [-2.19, 5.79, 12.9], [0.26, 5.99, 14.99], [-0.17, 2.79, 14.99], [-2.04, 2.99, 17.08], [-2.19, 5.79, 17.08], [0.26, 5.99, 19.17], [-0.17, 2.79, 19.17], [-2.04, 2.99, 21.26], [-2.19, 5.79, 21.26], [0.28, 5.96, 23.34], [-0.18, 2.78, 23.35], [-2.0, 2.67, 25.58], [-1.78, 5.62, 26.17], [0.56, 6.04, 27.55], [0.04, 2.34, 27.51], [-3.93, 5.08, 47.09], [-3.49, 3.63, 46.51], [-4.47, 2.28, 46.47], [-0.96, 7.72, 46.42], [-1.98, 7.1, 46.35], [-3.46, 6.25, 46.0], [-1.98, 3.46, 45.73], [-3.23, 5.53, 44.4], [-1.97, 4.37, 44.23], [-0.45, 5.1, 43.92], [-6.77, 3.8, 43.75], [-5.77, 4.46, 43.6], [-4.5, 5.57, 43.23], [-2.41, 3.17, 43.04], [-3.76, 5.17, 41.72], [-3.15, 3.58, 41.53], [-4.48, 2.55, 41.17], [-0.82, 7.81, 41.04], [-1.73, 7.0, 40.9], [-3.29, 6.36, 40.55], [-1.85, 3.53, 40.37], [-3.2, 5.52, 39.03], [-1.94, 4.36, 38.85], [-0.37, 4.99, 38.5], [-6.76, 3.79, 38.36], [-5.82, 4.54, 38.22], [-4.5, 5.58, 37.87], [-2.41, 3.17, 37.68], [-3.76, 5.17, 36.36], [-3.15, 3.58, 36.17], [-4.48, 2.55, 35.81], [-0.82, 7.81, 35.68], [-1.73, 7.0, 35.54], [-3.29, 6.36, 35.19], [-1.85, 3.53, 35.01], [-3.22, 5.51, 33.69], [-1.96, 4.35, 33.49], [-0.45, 5.1, 33.13], [-6.81, 3.76, 33.13], [-5.81, 4.44, 33.18], [-4.6, 5.52, 32.64], [-2.43, 3.1, 32.38], [-3.98, 5.0, 31.12], [-3.38, 3.42, 30.97], [-4.63, 2.25, 30.81], [-1.06, 7.66, 30.57], [-2.06, 7.03, 30.31], [-3.57, 6.24, 29.96], [-2.23, 3.44, 29.67], [-6.62, 9.08, 47.09], [-6.18, 7.64, 46.51], [-7.16, 6.28, 46.47], [-8.25, 5.72, 46.42], [-9.27, 5.1, 46.35], [-6.15, 10.26, 46.0], [-4.67, 7.46, 45.73], [-5.93, 9.53, 44.4], [-4.66, 8.37, 44.23], [-3.14, 9.1, 43.92], [-9.47, 7.8, 43.75], [-8.46, 8.46, 43.6], [-7.19, 9.57, 43.23], [-5.11, 7.17, 43.04], [-6.45, 9.17, 41.72], [-5.84, 7.58, 41.53], [-7.17, 6.55, 41.17], [-8.12, 5.81, 41.04], [-9.02, 5.0, 40.9], [-5.98, 10.36, 40.55], [-4.55, 7.53, 40.37], [-5.9, 9.53, 39.03], [-4.63, 8.36, 38.85], [-3.07, 9.0, 38.5], [-9.45, 7.79, 38.36], [-8.51, 8.54, 38.22], [-7.19, 9.58, 37.87], [-5.1, 7.18, 37.68], [-6.45, 9.17, 36.36], [-5.84, 7.58, 36.17], [-7.17, 6.55, 35.81], [-8.12, 5.81, 35.68], [-9.02, 5.0, 35.54], [-5.98, 10.36, 35.19], [-4.55, 7.53, 35.01], [-5.91, 9.54, 33.66], [-4.68, 8.34, 33.49], [-3.17, 9.03, 33.08], [-9.47, 7.84, 33.05], [-8.49, 8.55, 32.95], [-7.2, 9.57, 32.5], [-5.19, 7.12, 32.4], [-6.52, 9.07, 30.97], [-5.95, 7.43, 30.86], [-7.3, 6.38, 30.8], [-8.37, 5.85, 30.66], [-9.45, 5.31, 30.57], [-6.04, 10.32, 29.89], [-4.88, 7.18, 29.62], [-1.24, 1.08, 47.09], [3.8, 5.63, 46.51], [2.82, 4.28, 46.47], [1.73, 3.72, 46.42], [0.72, 3.1, 46.35], [-0.77, 2.25, 46.0], [-7.36, 11.46, 45.73], [-0.54, 1.53, 44.4], [-11.95, 6.37, 44.23], [-10.44, 7.1, 43.92], [0.52, 5.8, 43.75], [1.52, 6.46, 43.6], [-1.81, 1.57, 43.23], [-7.8, 11.17, 43.04], [-1.07, 1.17, 41.72], [4.14, 5.58, 41.53], [2.82, 4.55, 41.17], [1.87, 3.81, 41.04], [0.97, 3.0, 40.9], [-0.59, 2.36, 40.55], [-11.84, 5.53, 40.37], [-0.51, 1.52, 39.03], [-11.92, 6.36, 38.85], [-10.36, 6.99, 38.5], [0.53, 5.79, 38.36], [1.48, 6.54, 38.22], [-1.8, 1.57, 37.87], [-7.79, 11.18, 37.68], [-1.07, 1.17, 36.36], [4.14, 5.58, 36.17], [2.82, 4.55, 35.81], [1.87, 3.81, 35.68], [0.97, 3.0, 35.54], [-0.59, 2.36, 35.19], [-11.84, 5.53, 35.01], [-0.51, 1.51, 33.66], [-11.92, 6.36, 33.48], [-10.42, 7.1, 33.16], [0.56, 5.75, 32.99], [1.6, 6.36, 32.84], [-1.78, 1.51, 32.49], [-7.75, 11.2, 32.25], [-1.03, 1.2, 30.91], [4.15, 5.57, 30.74], [2.78, 4.54, 30.5], [1.68, 4.03, 30.51], [0.58, 3.52, 30.53], [-0.74, 2.62, 29.9], [-7.4, 11.29, 29.45]], "largest_force_eV_per_A": 0.201}, "notes_on_the_results": {"warnings": ["The joined cell has rearranged, moving an atom of Ge in GeTe by 2.0 Å, and another search could end elsewhere.", "The comparison with measurements had no search of the whole zone, and took every spin–orbit shift from r²SCAN, so it doesn't test how the edges of GeTe are found here."]}, "run_times": ["structure search with the learned potential PET-MAD and D3 (235 atoms): 716 s on 16 vCPUs (AMD EPYC).", "r²SCAN+rVV10 potentials and edges of a bulk crystal in our DFT code, 2 runs (2 to 14 atoms): 5 to 11 s each on 16 vCPUs (AMD EPYC).", "HSE06 band edges of a bulk crystal in our DFT code, 2 runs (2 to 14 atoms): 11 to 16 s each on 16 vCPUs (AMD EPYC).", "r²SCAN+rVV10 relaxation of a slab in our DFT code, 4 runs (88 to 235 atoms): 85 to 3,653 s each on 16 vCPUs (Intel Xeon).", "r²SCAN+rVV10 single point of a slab in our DFT code, 3 runs (88 to 235 atoms): 74 to 540 s each on 16 vCPUs (AMD EPYC, Intel Xeon).", "HSE06 band edges of GeTe, at listed points and over the zone, in our DFT code (2 atoms): 11 s on 16 vCPUs (AMD EPYC).", "HSE06 band edges of GeTe over the zone, without and with spin–orbit coupling, each started from r²SCAN, in our DFT code (2 atoms): 110 s on 16 vCPUs (Intel Xeon).", "HSE06 band edges of Si₂CN₄, at listed points and over the zone, in our DFT code (14 atoms): 15 s on 16 vCPUs (Intel Xeon)."]}